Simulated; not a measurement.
{"formula": "RaHg4", "space_group": "I4/mmm", "property": "Bader charges", "method": {"name": "r²SCAN, with Bader's analysis of the density", "program": "our DFT code", "known_error": "In our tests on over 100 crystals, our DFT code's and VASP's mean charges of an element differed by 0.01 e in the median, and by about 0.3 e at most, in perchlorates, where our DFT code's match a calculation with all the electrons."}, "notes": ["A Bader charge is not an oxidation state: in a salt it's usually smaller, and in an alloy it also counts how the atoms share the space.", "Our own script averages the atoms' charges, and gives any maximum of the density on a bond between two like atoms of a non-metal or metalloid to those atoms.", "Electrons between the atoms, as in an electride, count as an atom's unless the density has a maximum there.", "The values leave out spin–orbit coupling.", "The remaining notes are on the crystal's structure and ground state.", "Nearly all the compounds of Ra from which the hull is built are copies of like elements' compounds, so a missing competing phase is likelier than usual."], "structure": {"cell": {"a": 7.241, "c": 5.772}, "sites": [["Ra", "2a", 0, 0, 0], ["Hg", "8j", 0.2001, 0.5, 0]], "relaxed_in": "r²SCAN", "starting_structure": "a guess, made by putting other elements into another crystal's structure, with its cell estimated from like compounds, by learned potentials and a fit to DFT's volumes"}, "values": {"mean_charges_e": {"Ra": 1.38, "Hg": -0.34}, "mean_basin_volumes_Å3": {"Ra": 31.3, "Hg": 30.0}}, "ground_state": {"method": "r²SCAN", "program": "our DFT code", "energy_above_hull_meV_per_atom": 0, "magnetic_order": "none"}, "notes_on_the_results": {"notes": ["The remaining notes are on the crystal's structure and ground state.", "The crystal's relaxation began in space group I4/m with 5 atoms in the primitive cell, and ended within 0.03 Å of the higher symmetry of space group I4/mmm."]}, "run_times": {"this_property": ["Our DFT code, r²SCAN single point with Bader charges (5 atoms, 640 k-points): 35 s on 4 vCPUs (Intel Xeon)."]}}